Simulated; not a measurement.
{"formula": "GdAsO", "space_group": "Imm2", "property": "magnetic ground state among collinear orders", "method": {"name": "r²SCAN", "program": "dft", "known_error": "On compounds whose moments are Gd's in our tests, it told rightly whether a magnet has a net moment or is an antiferromagnet in 74 of 88, and gave a net moment to 14 of the 68 antiferromagnets. Its competing phases and elements may have used any of our builds. Put on one zero, their energies agreed within 0.13 meV per atom in nine of ten, but about one magnetic run in fifty ended in another state."}, "notes": ["The moments are spins alone, and a site's is that within a sphere whose radius is about 0.4 of its atom's shortest bond.", "Without a U, r²SCAN can turn an insulating oxide or halide with moments into a metal.", "r²SCAN can choose the wrong magnetic order in a metal."], "caution": "Some of these results are doubtful; see the notes after them.", "values": {"magnetic_order": "antiferromagnetic", "kind_of_order_is_decided_in_this_method": true, "net_moment_μB_per_formula_unit": 0.0, "site_moments_μB": {"Gd": [6.84, -6.84]}, "list_of_orders": [{"order": "the ground state's order (spins opposed in all of the Gd–Gd pairs at 3.60 Å, none at 4.00 Å and none at 4.97 Å)", "energy_meV_per_magnetic_atom": -4.9}, {"order": "spins opposed in half of the Gd–Gd pairs at 3.60 Å, all at 4.00 Å and all at 4.97 Å", "energy_meV_per_magnetic_atom": -3.5}, {"order": "spins opposed in half of the Gd–Gd pairs at 3.60 Å, all at 4.00 Å and none at 4.97 Å", "energy_meV_per_magnetic_atom": -2.8}, {"order": "spins opposed in all of the Gd–Gd pairs at 3.60 Å, none at 4.00 Å and all at 4.97 Å", "energy_meV_per_magnetic_atom": -2.7}, {"order": "parallel spins", "energy_meV_per_magnetic_atom": 0}]}, "structure": {"cell": {"a": 3.962, "b": 14.418, "c": 4.009}, "sites": [["Gd", "4d", 0, 0.1725, 0], ["As", "2a", 0, 0, 0.5035], ["As", "2b", 0, 0.5, 0.4092], ["O", "4d", 0, 0.249, 0.5007]], "relaxed_in": "r²SCAN", "starting_structure": "a guess, made by putting other elements into another crystal's structure, and relaxing or resizing it with learned potentials"}, "ground_state": {"method": "r²SCAN", "program": "dft", "energy_above_hull_meV_per_atom": 0}, "notes_on_the_results": {"notes": ["By their coarse meshes of k-points, the list's energies can be several meV off.", "Spins are opposed in all of the Gd–Gd pairs at 3.60 Å and in none at 3.96 Å. The spins form (010) layers 2.2 to 5.0 Å apart, two up and two down.", "This is the lowest state found from ten collinear starts. The list's distances and energies, per Gd, are from rougher runs with fewer k-points, on the structure relaxed from parallel spins. With the two compared states relaxed and with the full k-points, this state lies 4.6 meV per Gd below parallel spins. The list leaves out further states, from −2.4 up."]}}